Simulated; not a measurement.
{"material": "Cmc2₁ Si₂N₂O(110) on P6₃mc GaN(10-10)", "family": "junctions of semiconductors and insulators", "design": {"substrate": "GaN", "film": "Si2N2O", "fit": 1}, "method": "One abrupt interface between two stoichiometric slabs in vacuum, at 0 K, with the film strained to the substrate. Indices are on the axes of each space group's standard setting. Each crystal was relaxed beforehand in r²SCAN+rVV10 in VASP. The learned potential PET-MAD ranked its faces and endings, and with D3 chose the arrangement, and but for magnetic metals and some other magnets set the film's thinning and inner displacements and each slab's far face, which DFT holds as they are. r²SCAN+rVV10 in our DFT code (PAW, 480 eV, dipole correction) relaxed up to 6 Å on each side of the interface, and the same atoms of each slab alone, for up to three pairs of endings. The values are those of the pair with the highest work of separation less the cost of its two cuts, which is the potential's less what the bare slabs gain in DFT. Band edges are those of the unstrained bulk crystals in HSE06, plus any spin–orbit shift from r²SCAN in VASP, lined up by the atoms' potentials in each slab's middle, and followed to the interface along any field there.", "check_against_measurements": {"summary": "The valence offsets were compared with published measurements on 103 pairs, whatever face was measured, and the conduction offsets on 40, many of them derived from measured gaps. They were 0.91 and 0.93 eV off (root mean square). Half of the valence offsets were within 0.38 eV, but 19 missed by over 1 eV, and the worst by 3.9 eV. Sorted afterwards, those with a face that is said to be made neutral by a partly filled plane, or with a warning of a field, did no better than predicting no change, and those with a gap of over 6 eV were about 1.2 eV off. The work and the dipole are unchecked. About a fifth of the library was added after this comparison: most of its magnets, ordered alloys and semimetals, every crystal of over 24 atoms, and those with Pr, Nd or a noble gas.", "properties": {"valence offset": {"bar": "missed, with a mean error in a change of 0.92 eV, against a bar of 0.35 and 1.76 for predicting no change", "least_change_taken_as_resolved": "0.95 eV"}, "conduction offset": {"bar": "missed, with a mean error in a change of 0.70 eV, against a bar of 0.35 and 1.42 for predicting no change", "least_change_taken_as_resolved": "0.95 eV"}}}, "warnings": ["Nothing tests how far the two crystals would react in time, or whether this interface could be grown. Other faces, endings or oxygen contents can give very different values."], "substrate": {"formula": "GaN", "space_group": "P6_3mc", "lattice_lengths_A": [3.182, 3.182, 5.183], "face": "(10-10)", "cells_in_the_ending": 1, "outer_planes_before_relaxing": "GaN, GaN at 0.9 Å, GaN at 2.8 Å", "on_the_relaxed_bare_face": "each element's outermost atom lies at a depth of 0.0 Å for N and 0.2 Å for Ga", "hse06_gap_eV": 3.2, "r2scan_rvv10_gap_without_spin_orbit_coupling_eV": 2.32, "spin_orbit_coupling_included": true, "bare_ionisation_energy_eV": 6.54, "bare_electron_affinity_eV": 3.34}, "film": {"formula": "Si2N2O", "space_group": "Cmc2_1", "lattice_lengths_A": [8.874, 5.489, 4.849], "face": "(110)", "cells_in_the_ending": 1, "outer_planes_before_relaxing": "SiN, O at 0.6 Å, N at 1.2 Å, Si₂ at 1.6 Å", "on_the_relaxed_bare_face": "each element's outermost atom lies at a depth of 0.0 Å for N, 0.4 Å for Si and 0.5 Å for O", "note": "The lattice lengths are the unstrained crystal's, and the bare levels the strained film's.", "hse06_gap_eV": 6.65, "r2scan_rvv10_gap_without_spin_orbit_coupling_eV": 5.54, "spin_orbit_coupling_included": false, "bare_ionisation_energy_eV": 7.76, "bare_electron_affinity_eV": 1.11}, "fit": "2 cells of Si₂N₂O(110) on 3 of GaN(10-10), with [1-10] along [0001], in 49.5 Å² and 164 atoms; the film is strained by −0.7% and −1.6% in the plane and +0.6% along its normal", "values": {"valence_offset_eV": -0.28, "conduction_offset_eV": 3.17, "work_of_separation_J_per_m2": 1.67, "shortest_distance_across_A": 1.83, "interface_dipole_eV": 0.94, "alignment": "straddling (type I), with the lower conduction edge in GaN and the higher valence edge in GaN"}, "standard_errors": {}, "definitions": {"valence_offset_eV": "The film's valence edge less the substrate's.", "conduction_offset_eV": "The film's conduction edge less the substrate's.", "work_of_separation_J_per_m2": "The energy to part the interface into two relaxed slabs, with the film still strained.", "shortest_distance_across_A": "The shortest distance between an atom of the substrate and one of the film.", "interface_dipole_eV": "How far joining raises the film's levels against the substrate's, from where a common vacuum level puts them."}, "search": ["the learned potential PET-MAD, with D3's dispersion, relaxed 32 placings, and has a work of separation of 1.67 J/m² for this one", "GaN ends, before relaxing and in one cell of its face, in GaN, GaN at 0.9 Å, GaN at 2.8 Å", "Si₂N₂O ends, before relaxing and in one cell of its face, in SiN, O at 0.6 Å, N at 1.2 Å, Si₂ at 1.6 Å"], "other_endings": [], "bonding": "shortest distance across 1.83 Å (Si–N, the film's atom first); contacts within 1.17 times their covalent radii and 0.7 Å of both atoms' shortest: Si–N 4.0 per nm² at 1.83 Å, N–Ga 4.0 per nm² at 1.95–2.05 Å, Si–Ga 2.0 per nm² at 2.50 Å", "structure": {"cell_A": [[0.0, 5.183, 0.0], [-9.547, 0.0, 0.0], [0.0, 0.0, 50.4]], "symbols": "Ga N Ga N Ga N Ga N Ga N Ga N Ga N Ga N Ga N Ga N Ga N Ga N Ga N Ga N Ga N Ga N Ga N Ga N Ga N Ga N Ga N Ga N Ga N Ga N Ga N Ga N Ga N Ga N Ga N Ga N Ga N Ga N Ga N Ga N Ga N Ga N Ga N Ga N Ga N Ga N Ga N Ga N N Si O N Si Si N O Si N N Si O N Si Si N O Si N N Si O N Si Si N O Si N N Si O N Si Si N O Si N N Si O N Si Si N O Si N N Si O N Si Si N O Si N N Si O N Si Si N O Si N N Si O N Si Si N O Si N", "substrate_atoms": 84, "positions_from_the_learned_potential_A": [[-3.18, 5.01, 7.27], [-3.18, 3.22, 7.01], [-4.77, 2.61, 7.81], [-4.77, 0.66, 7.88], [-4.77, 5.16, 9.78], [-4.77, 3.22, 9.73], [-6.36, 2.61, 10.64], [-6.37, 0.65, 10.65], [-3.18, 5.18, 12.49], [-3.18, 3.23, 12.49], [-4.77, 2.59, 13.41], [-4.77, 0.64, 13.41], [-4.77, 5.18, 15.24], [-4.77, 3.23, 15.24], [-6.36, 2.59, 16.16], [-6.36, 0.64, 16.16], [-3.18, 5.18, 18.0], [-3.18, 3.23, 18.0], [-4.77, 2.59, 18.92], [-4.77, 0.64, 18.92], [-4.75, 0.01, 20.75], [-4.78, 3.23, 20.77], [-6.36, 2.54, 21.71], [-6.33, 0.61, 21.59], [-3.22, 0.11, 23.7], [-3.18, 3.36, 23.51], [-4.67, 2.59, 24.4], [-4.98, 0.63, 24.4], [-0.0, 5.01, 7.27], [-9.55, 3.22, 7.01], [-1.59, 2.61, 7.81], [-1.59, 0.66, 7.88], [-1.59, 5.16, 9.78], [-1.59, 3.22, 9.73], [-3.18, 2.61, 10.64], [-3.18, 0.65, 10.65], [-0.0, 5.18, 12.49], [-0.0, 3.23, 12.49], [-1.59, 2.59, 13.41], [-1.59, 0.64, 13.41], [-1.59, 5.18, 15.24], [-1.59, 3.23, 15.24], [-3.18, 2.59, 16.16], [-3.18, 0.64, 16.16], [-0.0, 5.18, 18.0], [-0.0, 3.23, 18.0], [-1.59, 2.59, 18.92], [-1.59, 0.64, 18.92], [-1.62, 0.02, 20.75], [-1.6, 3.25, 20.76], [-3.2, 2.62, 21.62], [-3.18, 0.67, 21.79], [-9.52, 5.17, 23.43], [-9.52, 3.25, 23.46], [-1.58, 2.62, 24.07], [-1.49, 0.81, 24.56], [-6.37, 5.01, 7.27], [-6.36, 3.22, 7.01], [-7.95, 2.61, 7.81], [-7.96, 0.66, 7.88], [-7.96, 5.16, 9.78], [-7.96, 3.22, 9.73], [-9.55, 2.61, 10.64], [-0.0, 0.65, 10.65], [-6.36, 5.18, 12.49], [-6.36, 3.23, 12.49], [-7.96, 2.59, 13.41], [-7.96, 0.64, 13.41], [-7.96, 5.18, 15.24], [-7.96, 3.23, 15.24], [-9.55, 2.59, 16.16], [-9.55, 0.64, 16.16], [-6.36, 5.18, 18.0], [-6.36, 3.23, 18.0], [-7.96, 2.59, 18.92], [-7.96, 0.64, 18.92], [-7.95, 5.18, 20.74], [-7.93, 3.22, 20.77], [-9.53, 2.58, 21.6], [-0.04, 0.64, 21.61], [-6.4, 5.07, 23.4], [-6.34, 3.15, 23.62], [-8.0, 2.36, 24.42], [-7.93, 0.55, 24.07], [-1.36, 2.51, 43.39], [-2.87, 2.87, 42.98], [-3.46, 4.34, 42.88], [-3.78, 1.72, 42.2], [-5.47, 1.93, 41.98], [-3.06, 0.25, 41.7], [-1.39, 0.42, 41.42], [-0.93, 2.99, 40.73], [-5.44, 4.52, 40.28], [-3.77, 4.91, 40.23], [-1.39, 4.74, 38.74], [-3.05, 5.11, 38.68], [-3.32, 1.43, 38.16], [-3.78, 4.02, 37.57], [-5.44, 4.24, 37.26], [-3.06, 2.56, 37.03], [-1.4, 2.78, 36.71], [-0.93, 0.18, 36.12], [-5.44, 1.69, 35.6], [-3.78, 2.07, 35.54], [-1.39, 1.86, 34.05], [-3.06, 2.24, 33.99], [-3.32, 3.75, 33.47], [-3.78, 1.15, 32.88], [-5.44, 1.37, 32.56], [-3.06, 4.88, 32.33], [-1.4, 5.1, 32.02], [-0.93, 2.5, 31.43], [-5.45, 4.0, 30.89], [-3.79, 4.42, 30.86], [-1.41, 4.15, 29.35], [-3.07, 4.53, 29.3], [-3.4, 0.78, 28.63], [-3.84, 3.37, 28.33], [-5.47, 3.49, 27.87], [-3.11, 2.03, 27.63], [-1.46, 2.15, 27.33], [-0.85, 4.71, 26.75], [-5.24, 0.92, 26.18], [-3.85, 1.87, 26.15], [-6.13, 2.51, 43.39], [-7.64, 2.87, 42.98], [-8.24, 4.34, 42.88], [-8.56, 1.72, 42.2], [-0.7, 1.93, 41.98], [-7.83, 0.25, 41.7], [-6.16, 0.42, 41.42], [-5.7, 2.99, 40.73], [-0.67, 4.52, 40.28], [-8.54, 4.91, 40.23], [-6.16, 4.74, 38.74], [-7.82, 5.11, 38.68], [-8.09, 1.43, 38.16], [-8.55, 4.02, 37.57], [-0.67, 4.24, 37.26], [-7.83, 2.56, 37.03], [-6.17, 2.78, 36.71], [-5.71, 0.18, 36.12], [-0.67, 1.69, 35.6], [-8.55, 2.07, 35.54], [-6.17, 1.86, 34.05], [-7.83, 2.24, 33.99], [-8.09, 3.75, 33.47], [-8.55, 1.15, 32.88], [-0.67, 1.37, 32.56], [-7.83, 4.88, 32.33], [-6.17, 5.1, 32.02], [-5.71, 2.5, 31.43], [-0.67, 4.01, 30.89], [-8.56, 4.41, 30.85], [-6.19, 4.08, 29.34], [-7.84, 4.49, 29.29], [-8.14, 0.75, 28.62], [-8.57, 3.33, 28.29], [-0.65, 3.57, 27.89], [-7.9, 1.94, 27.54], [-6.22, 2.07, 27.16], [-5.62, 4.63, 26.72], [-0.73, 1.05, 26.2], [-8.79, 1.85, 26.12]], "relaxed_positions_A": [[-3.18, 5.01, 7.27], [-3.18, 3.22, 7.01], [-4.77, 2.61, 7.81], [-4.77, 0.66, 7.88], [-4.77, 5.16, 9.78], [-4.77, 3.22, 9.73], [-6.36, 2.61, 10.64], [-6.37, 0.65, 10.65], [-3.18, 5.18, 12.49], [-3.18, 3.23, 12.49], [-4.77, 2.59, 13.41], [-4.77, 0.64, 13.41], [-4.77, 5.18, 15.24], [-4.77, 3.23, 15.24], [-6.36, 2.59, 16.16], [-6.36, 0.64, 16.16], [-3.18, 5.18, 18.0], [-3.18, 3.23, 18.0], [-4.77, 2.59, 18.92], [-4.77, 0.64, 18.92], [-4.74, 0.0, 20.76], [-4.78, 3.23, 20.77], [-6.36, 2.53, 21.72], [-6.33, 0.61, 21.57], [-3.21, 0.12, 23.71], [-3.17, 3.36, 23.51], [-4.66, 2.59, 24.42], [-4.98, 0.63, 24.39], [-0.0, 5.01, 7.27], [-9.55, 3.22, 7.01], [-1.59, 2.61, 7.81], [-1.59, 0.66, 7.88], [-1.59, 5.16, 9.78], [-1.59, 3.22, 9.73], [-3.18, 2.61, 10.64], [-3.18, 0.65, 10.65], [0.0, 5.18, 12.49], [0.0, 3.23, 12.49], [-1.59, 2.59, 13.41], [-1.59, 0.64, 13.41], [-1.59, 5.18, 15.24], [-1.59, 3.23, 15.24], [-3.18, 2.59, 16.16], [-3.18, 0.64, 16.16], [0.0, 5.18, 18.0], [0.0, 3.23, 18.0], [-1.59, 2.59, 18.92], [-1.59, 0.64, 18.92], [-1.62, 0.02, 20.76], [-1.6, 3.25, 20.75], [-3.19, 2.62, 21.64], [-3.17, 0.67, 21.78], [-9.51, 5.17, 23.44], [-9.52, 3.25, 23.45], [-1.57, 2.64, 24.12], [-1.49, 0.81, 24.54], [-6.37, 5.01, 7.27], [-6.36, 3.22, 7.01], [-7.95, 2.61, 7.81], [-7.96, 0.66, 7.88], [-7.96, 5.16, 9.78], [-7.96, 3.22, 9.73], [-9.55, 2.61, 10.64], [-0.0, 0.65, 10.65], [-6.36, 5.18, 12.49], [-6.36, 3.23, 12.49], [-7.96, 2.59, 13.41], [-7.96, 0.64, 13.41], [-7.96, 5.18, 15.24], [-7.96, 3.23, 15.24], [-9.55, 2.59, 16.16], [-9.55, 0.64, 16.16], [-6.36, 5.18, 18.0], [-6.36, 3.23, 18.0], [-7.96, 2.59, 18.92], [-7.96, 0.64, 18.92], [-7.95, 5.18, 20.75], [-7.93, 3.22, 20.77], [-9.53, 2.58, 21.62], [-0.04, 0.64, 21.6], [-6.4, 5.06, 23.39], [-6.33, 3.14, 23.61], [-7.99, 2.35, 24.42], [-7.92, 0.55, 24.06], [-1.39, 2.5, 43.4], [-2.89, 2.86, 42.99], [-3.49, 4.33, 42.89], [-3.81, 1.71, 42.21], [-5.5, 1.91, 41.99], [-3.09, 0.24, 41.71], [-1.41, 0.41, 41.43], [-0.95, 2.97, 40.74], [-5.47, 4.51, 40.29], [-3.8, 4.89, 40.24], [-1.41, 4.73, 38.75], [-3.08, 5.09, 38.69], [-3.35, 1.42, 38.17], [-3.81, 4.0, 37.58], [-5.47, 4.22, 37.27], [-3.09, 2.55, 37.03], [-1.42, 2.77, 36.72], [-0.96, 0.17, 36.13], [-5.47, 1.68, 35.6], [-3.81, 2.06, 35.55], [-1.42, 1.85, 34.06], [-3.08, 2.23, 34.0], [-3.35, 3.73, 33.47], [-3.81, 1.13, 32.89], [-5.47, 1.36, 32.57], [-3.09, 4.86, 32.34], [-1.42, 5.08, 32.02], [-0.96, 2.48, 31.44], [-5.48, 3.99, 30.9], [-3.82, 4.4, 30.86], [-1.43, 4.14, 29.35], [-3.1, 4.52, 29.31], [-3.43, 0.78, 28.66], [-3.85, 3.38, 28.31], [-5.49, 3.5, 27.87], [-3.13, 2.02, 27.64], [-1.47, 2.14, 27.33], [-0.89, 4.69, 26.72], [-5.26, 0.91, 26.18], [-3.86, 1.84, 26.15], [-6.16, 2.5, 43.4], [-7.67, 2.86, 42.99], [-8.27, 4.33, 42.89], [-8.58, 1.71, 42.21], [-0.73, 1.91, 41.99], [-7.86, 0.24, 41.71], [-6.19, 0.41, 41.43], [-5.73, 2.97, 40.74], [-0.7, 4.51, 40.29], [-8.57, 4.89, 40.24], [-6.19, 4.73, 38.75], [-7.85, 5.09, 38.69], [-8.12, 1.42, 38.17], [-8.58, 4.0, 37.58], [-0.7, 4.22, 37.27], [-7.86, 2.55, 37.03], [-6.2, 2.77, 36.72], [-5.74, 0.17, 36.13], [-0.7, 1.68, 35.6], [-8.58, 2.06, 35.55], [-6.19, 1.85, 34.06], [-7.86, 2.23, 34.0], [-8.12, 3.73, 33.47], [-8.58, 1.13, 32.89], [-0.7, 1.36, 32.57], [-7.86, 4.86, 32.34], [-6.2, 5.08, 32.02], [-5.74, 2.48, 31.44], [-0.7, 3.99, 30.91], [-8.58, 4.39, 30.85], [-6.21, 4.08, 29.34], [-7.87, 4.49, 29.3], [-8.16, 0.75, 28.63], [-8.58, 3.35, 28.27], [-0.68, 3.57, 27.89], [-7.92, 1.94, 27.54], [-6.24, 2.07, 27.16], [-5.65, 4.62, 26.7], [-0.75, 1.03, 26.2], [-8.81, 1.82, 26.11]], "largest_force_eV_per_A": 0.066}, "run_times": ["structure search with the learned potential PET-MAD and D3 (164 atoms): 328 s on 16 vCPUs (AMD EPYC).", "r²SCAN+rVV10 potentials and edges of a bulk crystal in our DFT code, 2 runs (4 to 10 atoms): 6 to 12 s each on 16 vCPUs (AMD EPYC, Intel Xeon).", "HSE06 band edges of a bulk crystal in our DFT code, 2 runs (4 to 10 atoms): 7 to 9 s each on 16 vCPUs (AMD EPYC, Intel Xeon).", "r²SCAN+rVV10 relaxation of a slab in our DFT code, 3 runs (80 to 164 atoms): 36 to 402 s each on 16 vCPUs (AMD EPYC).", "r²SCAN+rVV10 single point of a slab in our DFT code, 3 runs (80 to 164 atoms): 21 to 70 s each on 16 vCPUs (AMD EPYC, Intel Xeon)."]}